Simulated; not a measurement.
{"formula": "FrS2AtO8", "space_group": "C2/m", "property": "effective masses", "method": {"name": "r²SCAN without spin–orbit coupling or phonons, as the bare bands' conductivity masses, averaged over each edge's carriers at 300 K", "program": "The DFT code and BoltzTraP2 26.3.1"}, "notes": ["A carrier's mass is the harmonic mean over directions.", "The distance to the next band is the least at one k-point, among the states within 0.1 eV of the edge.", "Spin–orbit coupling on its heavy atoms can change the masses markedly.", "Coordinates of k are in the reciprocal axes of the conventional cell.", "The remaining notes are on the crystal's structure and ground state.", "Nearly all the compounds of At and Fr from which the hull is built are copies of like elements' compounds, so a missing competing phase is likelier than usual.", "Spin–orbit coupling, left out unless a result names it, is strong in At. In our r²SCAN tests it raised four astatides' formation energies by 0.2 eV per At atom, lowered KAtF₄'s by as much, and narrowed the astatides' gaps by up to 0.9 eV.", "The gap in r²SCAN is typically 20 to 30% too narrow, by our tests."], "caution": "Some of these results are doubtful; see the notes after them.", "values": {"electron_mass_mₑ": 0.92, "electron_masses_by_direction_mₑ": {"along b": 0.34, "at 13° from the normal to the ab plane": 4.1, "at 13° from a": 12}, "electron_density_of_states_mass_mₑ": 2.0, "effective_density_of_conduction_states_at_300_K_per_cm3": 6.9e+19, "conduction_bottom_at": "zone-boundary point k = (0, 0, 0.5)", "distance_to_the_next_conduction_band_eV": 0.63, "hole_mass_mₑ": 8.5, "hole_masses_by_direction_mₑ": {"along b": 3.3, "along c": 35, "normal to the bc plane": 43}, "hole_density_of_states_mass_mₑ": 12, "effective_density_of_valence_states_at_300_K_per_cm3": 1e+21, "valence_top_at": "near k = (0, 0.58, 0)", "distance_to_the_next_valence_band_eV": 0.45}, "structure": {"cell": {"a": 10.066, "b": 5.345, "c": 9.52, "beta": 112.4}, "sites": [["Fr", "2a", 0, 0, 0], ["S", "4i", 0.4049, 0, 0.2666], ["At", "2c", 0, 0, 0.5], ["O", "4i", 0.2915, 0, 0.3237], ["O", "4i", 0.3627, 0, 0.1033], ["O", "8j", 0.0056, 0.2753, 0.3287]], "relaxed_in": "r²SCAN", "starting_structure": "a guess, made by putting other elements into another crystal's structure, with its cell estimated from like compounds, by learned potentials and a fit to DFT's volumes"}, "ground_state": {"method": "r²SCAN", "program": "dft", "energy_above_hull_meV_per_atom": 0, "magnetic_order": "none"}, "notes_on_the_results": {"on_the_method": {"known_error": "We have no test on bands as narrow as its holes', whose masses depend strongly on the functional, and whose real carriers often hop as small polarons, while in our tests the electrons' masses of 12 semiconductors were 8% off HSE06's."}}, "run_times": {"this_property": ["r²SCAN single point with band energies, 5 runs (12 atoms, 50 k-points): from 10 s (bands at 257 k-points) to 27 s (bands at 320 k-points) on 16 vCPUs, summing to 1.7 min.", "r²SCAN single point with band energies, 2 runs (12 atoms, 50 k-points): 26 s (bands at 1 k-point) and 42 s (bands at 36 k-points) on 4 vCPUs (Intel Xeon).", "BoltzTraP2, band interpolation and Boltzmann transport (12 atoms, 3 bands, 613 irreducible k-points): 37 s on 4 vCPUs (AMD EPYC).", "Together these used 34 vCPU-minutes."]}}